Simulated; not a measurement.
{"formula": "Pt4AlSi3", "space_group": "Pm", "property": "orbital make-up of the electronic states", "method": {"name": "r²SCAN, with Löwdin's projections of the states", "program": "our DFT code", "known_error": "In our tests on 61 crystals, our DFT code and VASP agreed within 0.05 eV on a centre and 1 point on a share nine times in ten, but another choice of orbitals often changes a share by 10 to 60% of itself, and typically moves a centre by 0.1 eV, or by 0.3 for an early metal's d and 0.7 for a metal's p."}, "notes": ["Our DFT code projects the states on free atoms' orbitals, made orthogonal by Löwdin's method, and our own script averages over energy, so counts and shares are approximate.", "A shell's centre is the mean energy of the middle 80% of its filled states, over all its element's atoms, and its marks are the means around their 10% and 90% points. Its count includes its share of the bonds, so a formally empty shell has one too.", "Energies are from the Fermi level, and states are counted down to −12 eV, or −17 for Al 3p and Si 3p. A shell may have gaps between its marks, so its centre is a mean and needn't be a level. Weight in a distant band can pull a mark far out, and the centre too.", "Densities of states are of both spins, and are converged to about 5%, except beside narrow peaks and in dips. Those at the Fermi level are averaged over about 0.1 eV, so beside a steep edge they take in its tail.", "The rest of the states lies in shells that aren't named, such as most elements' outer s, or in no orbital, as between the atoms. Most metals' empty p shells aren't projected on, so their neighbours' counts and shares take in part of that weight.", "These states are calculated without spin–orbit coupling, which would split Pt 5d."], "values": {"filled_shells": {"Pt 5d": {"electrons_per_atom": 9.0, "centre_eV": -4.79, "lower_mark_eV": -7.2, "upper_mark_eV": -2.6}, "Al 3p": {"electrons_per_atom": 2.2, "centre_eV": -4.79, "lower_mark_eV": -10.0, "upper_mark_eV": -1.2}, "Si 3p": {"electrons_per_atom": 2.7, "centre_eV": -5.01, "lower_mark_eV": -8.7, "upper_mark_eV": -1.3}}, "states_at_the_fermi_level_per_eV_per_atom": 0.2, "mean_states_per_eV_per_atom_in_ranges_from_the_fermi_level": {"−1.5 to 0 eV": 0.25, "−0.3 to 0 eV": 0.19, "0 to 0.3 eV": 0.2, "0 to 1.5 eV": 0.26}, "shares_at_the_fermi_level_percent": {"Pt 5d": 43, "Si 3p": 29, "Al 3p": 7, "the rest": 21}, "states_at_the_fermi_level_per_eV_per_atom_of_its_element": {"Pt 5d": 0.17, "Al 3p": 0.11, "Si 3p": 0.15}}, "structure": {"cell": {"a": 5.579, "b": 3.603, "c": 6.026, "beta": 90.29}, "sites": [["Pt", "1a", 0, 0, 0], ["Pt", "1a", 0.4956, 0, 0.9005], ["Pt", "1b", -0.0022, 0.5, 0.3807], ["Pt", "1b", 0.4891, 0.5, 0.5045], ["Al", "1a", 0.8147, 0, 0.61], ["Si", "1a", 0.316, 0, 0.281], ["Si", "1b", 0.1676, 0.5, 0.7726], ["Si", "1b", 0.6761, 0.5, 0.1161]], "relaxed_in": "r²SCAN", "starting_structure": "a guess, made by putting other elements into another crystal's structure, and relaxing or resizing it with learned potentials"}, "ground_state": {"method": "r²SCAN", "program": "our DFT code", "energy_above_hull_meV_per_atom": 0, "magnetic_order": "none"}, "notes_on_the_results": {"notes": ["Within 1.5 eV of the Fermi level the density of states, per eV and atom and averaged over about 0.1 eV, is highest (0.45) at the lower end of that range. Within 1.5 eV of the Fermi level it is lowest (0.17) at −0.75 eV."]}, "run_times": {"this_property": ["Our DFT code, r²SCAN single point with density of states (8 atoms, 420 k-points, 2,376-point k-mesh for the density of states): 45 s on 16 vCPUs (AMD EPYC)."]}}